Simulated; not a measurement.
{"property": "how strain changes a point defect's energies", "host": "diamond", "formula": "C", "defect": "B on a site of C paired with S on a site of C", "symbol": "B_C–S_C", "method": "Plane-wave PAW DFT, in a supercell of 256 sites with one k-point away from Γ, Gaussian smearing of 0.01 eV and no symmetry, at 0 K and without vibrations, dispersion or spin–orbit coupling. Each charge starts from its own lowest site, structure and spin, which a search of many sites, rebonded shapes and random moves had found in r²SCAN and HSE06, without strain and with an older build. HSE06 relaxed the atoms to 0.005 eV/Å without strain, and to 0.01 at each strain of the series. DD-r²SCAN and r²SCAN each moved the atoms again, without strain. Each method has its own lattice and elastic constants, and its cutoff's middle is 390 eV in HSE06, 450 eV in DD-r²SCAN and 450 eV in r²SCAN. DD-r²SCAN is a dielectric-dependent global hybrid on r²SCAN, whose 17.3% of exact exchange is the inverse of r²SCAN's optical permittivity. G₀W₀ gives only the slope of the host's gap, on r²SCAN's orbitals and lattice and among 6×6×6 k-points. Each relaxed cell was searched for lower electronic states, with an open shell's net spin held. A strained one starts from the unstrained structure and magnetic order, so another form may come lower under strain. Dipoles come from the stress less the perfect supercell's, averaged over the defect's own symmetry. Charged formation energies have Kumagai and Oba's correction, with r²SCAN's static permittivity and its slope in the strain. Their dipoles take the band edge's own slope, in place of the program's estimated offset.", "known_error": "Against measurements, and as a share of their mean size, HSE06 missed the volumes of 12 dopants in Si, Ge, GaAs and diamond by 20% on average, the pressure shifts of 16 levels in Si, Ge, GaAs and InP by 19%, and the traceless dipoles of 6 defects in Si and diamond by 26%, with every clear sign right. Most of those levels' shifts are largely the band's own. No other host was checked, and so no oxide or nitride.", "definitions": "Strain and stress are positive in tension. The conventional cell's a lies along x and its b in the plane of x and y, and tensors are listed as xx, yy, zz, yz, xz and xy. The elastic dipole is minus the formation energy's slope in the strain, with the atoms' chemical potentials fixed. The relaxation volume is that energy's slope in the pressure, where 1 Å³ is 6.24 meV/GPa. It's the crystal's change of volume at a fixed number of sites. An atom's listed neighbours are only its nearest, and may leave out bonds that are over about a tenth longer. A charged defect's values depend on where its electrons go, and have the Fermi level tied to the valence band's top unless they name the conduction band. Where a strain splits either edge, dipoles and slopes take its mean, while the series takes the highest valence state and the lowest conduction one. Under biaxial strain the crystal is a film on the named plane with a free face, and under uniaxial stress a bar along the named direction with free sides, both by linear elasticity. Slopes are for the printed orientation under each equivalent plane or direction. The series takes at each sign the one that lowers the energy most, as if the defect could turn. Each charge is oriented and turned by itself, so the difference of two charges' printed slopes needn't be a level's.", "notes": [], "host_crystal": {"space_group": "Fd-3m", "a_b_c_Å": {"HSE06": [3.545, 3.545, 3.545], "DD-r²SCAN": [3.546, 3.546, 3.546], "r²SCAN": [3.56, 3.56, 3.56]}, "volume_per_atom_Å3": {"HSE06": 5.57, "DD-r²SCAN": 5.57, "r²SCAN": 5.64}, "bulk_modulus_GPa": {"HSE06": 471, "DD-r²SCAN": 471, "r²SCAN": 451}, "elastic_constants_in_HSE06_GPa": {"C11": 1138, "C12": 137, "C44": 609}, "band_gap_eV": {"HSE06": 5.33, "DD-r²SCAN": 5.62, "r²SCAN": 4.36}, "gap_under_pressure_meV_per_GPa": {"HSE06": 5.3, "DD-r²SCAN": 5.4, "r²SCAN": 5.1, "G₀W₀": 6.2}, "dipole_to_add_per_unit_charge_for_the_conduction_band_in_HSE06_eV": [2.5, 2.5, 2.5, 0.0, 0.0, 0.0]}, "states": [{"charge": 1, "net_spin_μB": 0, "structure_in_HSE06": {"point_group_within_0.04_Å": "3m", "in_words": "One S has 3 C at 1.69 Å and 1 B at 1.72 Å, and lies on a site of C, which in the perfect crystal has 4 neighbours at a mean 1.53 Å. One B has 3 C at 1.55 Å and 1 S at 1.72 Å, and lies 0.20 Å from a site of C, which in the perfect crystal has 4 neighbours at a mean 1.53 Å.", "nearest_atoms_Å": ["S -0.50 0.50 -0.50", "B 0.50 -0.50 0.50", "C 1.32 -1.32 -0.54", "C -0.54 -1.32 1.32", "C 1.32 0.54 1.32", "C 0.46 1.48 -1.48", "C -1.48 -0.46 -1.48", "C -1.48 1.48 0.46"]}, "Bader_charges_and_volumes_in_HSE06": "S +0.15 e and 9.6 Å³; B +1.91 e and 1.9 Å³", "elastic_dipole_eV": {"HSE06": [25.6, 25.6, 25.6, 0.6, -0.6, 0.6], "DD-r²SCAN": [25.9, 25.9, 25.9, 0.6, -0.6, 0.6], "r²SCAN": [25.3, 25.3, 25.3, 0.6, -0.6, 0.6]}, "relaxation_volume_Å3": {"HSE06": 8.7, "DD-r²SCAN": 8.8, "r²SCAN": 9.0}, "relaxation_volume_with_the_Fermi_level_at_the_conduction_band_Å3": {"HSE06": 9.6, "DD-r²SCAN": 9.7, "r²SCAN": 9.8}, "slopes_of_the_formation_energy": {"meV_per_%_of_biaxial_strain": {"(0 0 1), (0 1 0), (1 0 0)": {"HSE06": -450, "DD-r²SCAN": -460, "r²SCAN": -451}}, "meV_per_%_of_strain_under_uniaxial_stress": {"[1 1 0], [1 0 -1], [0 1 1]": {"HSE06": -229, "DD-r²SCAN": -233, "r²SCAN": -228}, "[1 -1 0], [1 0 1], [0 1 -1]": {"HSE06": -217, "DD-r²SCAN": -222, "r²SCAN": -217}}}}, {"charge": 0, "net_spin_μB": 1, "structure_in_HSE06": {"point_group_within_0.04_Å": "m", "in_words": "One S has 3 C at 1.70 to 1.75 Å and 1 B at 1.72 Å, and lies on a site of C, which in the perfect crystal has 4 neighbours at a mean 1.53 Å. One B has 3 C at 1.55 to 1.56 Å and 1 S at 1.72 Å, and lies 0.19 Å from a site of C, which in the perfect crystal has 4 neighbours at a mean 1.53 Å. The largest moments, in μB, are 0.34 on S, 0.10 on C and 0.10 on C.", "nearest_atoms_Å": ["S -0.48 0.48 -0.53", "B 0.48 -0.48 0.53", "C 1.31 -1.31 -0.47", "C -0.55 -1.30 1.36", "C 1.30 0.55 1.36", "C 0.49 1.57 -1.40", "C -1.57 -0.49 -1.40", "C -1.49 1.49 0.47"]}, "Bader_charges_and_volumes_in_HSE06": "S +0.15 e and 9.7 Å³; B +1.94 e and 1.9 Å³", "elastic_dipole_eV": {"HSE06": [32.6, 32.6, 17.0, -1.1, 1.1, 8.8], "DD-r²SCAN": [31.9, 31.9, 19.4, -1.0, 1.0, 5.9], "r²SCAN": [30.2, 30.2, 21.1, -0.3, 0.3, 2.7]}, "relaxation_volume_Å3": {"HSE06": 9.3, "DD-r²SCAN": 9.4, "r²SCAN": 9.6}, "slopes_of_the_formation_energy": {"meV_per_%_of_biaxial_strain": {"(0 0 1)": {"HSE06": -612, "DD-r²SCAN": -594, "r²SCAN": -558}, "(0 1 0), (1 0 0)": {"HSE06": -418, "DD-r²SCAN": -442, "r²SCAN": -448}}, "meV_per_%_of_strain_under_uniaxial_stress": {"[1 1 0]": {"HSE06": -392, "DD-r²SCAN": -353, "r²SCAN": -303}, "[1 -1 0]": {"HSE06": -214, "DD-r²SCAN": -235, "r²SCAN": -248}, "[1 0 -1], [0 1 1]": {"HSE06": -196, "DD-r²SCAN": -208, "r²SCAN": -218}, "[1 0 1], [0 1 -1]": {"HSE06": -218, "DD-r²SCAN": -229, "r²SCAN": -224}}}}, {"charge": -1, "net_spin_μB": 0, "structure_in_HSE06": {"point_group_within_0.04_Å": "m", "in_words": "One S has 3 C at 1.72 to 1.75 Å and 1 B at 1.76 Å, and lies 0.23 Å from a site of C, which in the perfect crystal has 4 neighbours at a mean 1.53 Å. One B has 3 C at 1.54 to 1.57 Å and 1 S at 1.76 Å, and lies on a site of C, which in the perfect crystal has 4 neighbours at a mean 1.53 Å. The host's other largest moves are C by 0.32 Å and C by 0.32 Å.", "nearest_atoms_Å": ["S -0.47 0.47 -0.57", "B 0.47 -0.47 0.57", "C 1.33 -1.33 -0.38", "C -0.52 -1.32 1.44", "C 1.32 0.52 1.44", "C -1.61 -0.61 -1.27", "C 0.61 1.61 -1.27", "C -1.43 1.43 0.54"]}, "Bader_charges_and_volumes_in_HSE06": "S +0.15 e and 9.6 Å³; B +1.94 e and 1.9 Å³", "elastic_dipole_eV": {"HSE06": [41.7, 41.7, 5.4, -0.6, 0.6, 25.2], "DD-r²SCAN": [42.6, 42.6, 5.1, -0.6, 0.6, 25.3], "r²SCAN": [41.8, 41.8, 4.6, -0.6, 0.6, 24.3]}, "relaxation_volume_Å3": {"HSE06": 10.1, "DD-r²SCAN": 10.2, "r²SCAN": 10.4}, "relaxation_volume_with_the_Fermi_level_at_the_conduction_band_Å3": {"HSE06": 9.2, "DD-r²SCAN": 9.4, "r²SCAN": 9.6}, "slopes_of_the_formation_energy": {"meV_per_%_of_biaxial_strain": {"(0 0 1)": {"HSE06": -822, "DD-r²SCAN": -840, "r²SCAN": -826}, "(0 1 0), (1 0 0)": {"HSE06": -371, "DD-r²SCAN": -383, "r²SCAN": -374}}, "meV_per_%_of_strain_under_uniaxial_stress": {"[1 1 0]": {"HSE06": -662, "DD-r²SCAN": -671, "r²SCAN": -654}, "[1 -1 0]": {"HSE06": -152, "DD-r²SCAN": -160, "r²SCAN": -161}, "[1 0 -1], [0 1 1]": {"HSE06": -178, "DD-r²SCAN": -183, "r²SCAN": -178}, "[1 0 1], [0 1 -1]": {"HSE06": -189, "DD-r²SCAN": -195, "r²SCAN": -191}}}}], "levels": [{"transition": "(+1/0)", "above_the_valence_band_eV": {"HSE06": 3.81, "DD-r²SCAN": 3.89, "r²SCAN": 3.16}, "growth_of_its_distance_from_the_valence_band_meV_per_GPa": {"HSE06": 4, "DD-r²SCAN": 4, "r²SCAN": 4}, "growth_of_its_distance_from_the_conduction_band_meV_per_GPa": {"HSE06": 1, "DD-r²SCAN": 2, "r²SCAN": 1}}, {"transition": "(0/-1)", "above_the_valence_band_eV": {"HSE06": 4.81, "DD-r²SCAN": 5.04, "r²SCAN": 4.26}, "growth_of_its_distance_from_the_valence_band_meV_per_GPa": {"HSE06": 5, "DD-r²SCAN": 5, "r²SCAN": 5}, "growth_of_its_distance_from_the_conduction_band_meV_per_GPa": {"HSE06": 1, "DD-r²SCAN": 0, "r²SCAN": 0}}], "agreement_of_the_methods": "Each of the defect's volumes and slopes has 3 methods. Of the 22 that aren't close to zero, they agree on every sign, and their range is a median 3% of the largest size. They agree on the order of the charges' volumes.", "series_in_HSE06": {"hydrostatic_pressure": {"volume_change_%": [-1.5, 0.0, 1.5], "pressure_GPa": [7.27, 0.0, -6.85], "band_gap_eV": [5.365, 5.327, 5.29], "charge_+1": {"change_in_formation_energy_meV": [388, 0, -379], "the_same_at_the_conduction_band_meV": [426, 0, -416], "mean_distance_from_S_to_its_3_nearest_C_Å": [1.683, 1.692, 1.7], "mean_distance_from_B_to_its_3_nearest_C_Å": [1.547, 1.555, 1.562]}, "charge_0": {"change_in_formation_energy_meV": [416, 0, -408], "mean_distance_from_S_to_its_3_nearest_C_Å": [1.707, 1.716, 1.724], "mean_distance_from_B_to_its_3_nearest_C_Å": [1.545, 1.553, 1.56]}, "charge_-1": {"change_in_formation_energy_meV": [449, 0, -442], "mean_distance_from_S_to_its_3_nearest_C_Å": [1.72, 1.729, 1.738], "mean_distance_from_B_to_its_3_nearest_C_Å": [1.552, 1.56, 1.568]}, "(+1/0)_above_the_valence_band_eV": [3.834, 3.807, 3.778], "(0/-1)_above_the_valence_band_eV": [4.847, 4.814, 4.78]}, "biaxial_strain_on_(0 0 1)_unless_another_is_named": {"strain_%": [-2.0, -1.0, 0.0, 1.0, 2.0], "stress_GPa": [-26.75, -12.89, 0.0, 11.97, 23.08], "volume_change_per_unit_strain": 1.76, "band_gap_eV": [5.068, 5.2, 5.327, 4.951, 4.59], "rise_of_the_valence_top_beyond_its_mean_slope_meV": [146, 69, 0, 130, 254], "what_spin–orbit_coupling_would_add_to_that_rise_meV": [0, 0, 0, -5, -5], "charge_+1": {"change_in_formation_energy_meV": [1060, 523, 0, -316, -631], "the_same_at_the_conduction_band_meV": [801, 396, 0, -693, -1368], "mean_distance_from_S_to_its_3_nearest_C_Å": [1.673, 1.682, 1.692, 1.701, 1.711], "mean_distance_from_B_to_its_3_nearest_C_Å": [1.537, 1.546, 1.555, 1.563, 1.572]}, "charge_0": {"plane": ["(0 1 0)", "(0 1 0)", null, "(0 0 1)", "(0 0 1)"], "change_in_formation_energy_meV": [837, 417, 0, -620, -1237], "mean_distance_from_S_to_its_3_nearest_C_Å": [1.693, 1.704, 1.716, 1.723, 1.732], "mean_distance_from_B_to_its_3_nearest_C_Å": [1.536, 1.545, 1.553, 1.563, 1.573]}, "charge_-1": {"plane": ["(0 1 0)", "(0 1 0)", null, "(0 0 1)", "(0 0 1)"], "change_in_formation_energy_meV": [607, 304, 0, -944, -1863], "mean_distance_from_S_to_its_3_nearest_C_Å": [1.706, 1.717, 1.729, 1.737, 1.746], "mean_distance_from_B_to_its_3_nearest_C_Å": [1.542, 1.551, 1.56, 1.569, 1.578]}, "(+1/0)_above_the_valence_band_eV": [3.583, 3.7, 3.807, 3.503, 3.2], "(0/-1)_above_the_valence_band_eV": [4.585, 4.702, 4.814, 4.491, 4.188]}, "uniaxial_stress_along_[1 1 0]_unless_another_is_named": {"strain_%": [-1.0, 0.0, 1.0], "stress_GPa": [-12.67, 0.0, 11.93], "volume_change_per_unit_strain": 0.87, "band_gap_eV": [5.246, 5.327, 5.129], "rise_of_the_valence_top_beyond_its_mean_slope_meV": [52, 0, 63], "what_spin–orbit_coupling_would_add_to_that_rise_meV": [-4, 0, -4], "charge_+1": {"direction": ["[1 -1 0]", null, "[1 1 0]"], "change_in_formation_energy_meV": [271, 0, -164], "the_same_at_the_conduction_band_meV": [190, 0, -362], "mean_distance_from_S_to_its_3_nearest_C_Å": [1.688, 1.692, 1.698], "mean_distance_from_B_to_its_3_nearest_C_Å": [1.552, 1.555, 1.561]}, "charge_0": {"direction": ["[1 0 -1]", null, "[1 1 0]"], "change_in_formation_energy_meV": [196, 0, -418], "mean_distance_from_S_to_its_3_nearest_C_Å": [1.709, 1.716, 1.72], "mean_distance_from_B_to_its_3_nearest_C_Å": [1.547, 1.553, 1.561]}, "charge_-1": {"direction": ["[1 -1 0]", null, "[1 1 0]"], "change_in_formation_energy_meV": [95, 0, -720], "mean_distance_from_S_to_its_3_nearest_C_Å": [1.726, 1.729, 1.735], "mean_distance_from_B_to_its_3_nearest_C_Å": [1.558, 1.56, 1.567]}, "(+1/0)_above_the_valence_band_eV": [3.732, 3.807, 3.553], "(0/-1)_above_the_valence_band_eV": [4.713, 4.814, 4.512]}}, "run_times": ["HSE06 relaxation and search for lower states of the perfect supercell, in the DFT code (256 atoms): 571 s on 8 vCPUs (AMD EPYC).", "HSE06 relaxation and search for lower states, in the DFT code, 3 runs (256 atoms): 27 to 37 s each on one H100.", "HSE06 relaxations and searches for lower states under strain of the perfect supercell, in the DFT code, 3 runs (256 atoms): 35 to 52 s each on one H200.", "HSE06 relaxations and searches for lower states under strain of the perfect supercell, in the DFT code, 3 runs (256 atoms): 32 to 60 s each on one H100.", "HSE06 relaxations and searches for lower states under strain, in the DFT code, 3 runs (256 atoms): 120 to 220 s each on one H100.", "DD-r²SCAN relaxation and search for lower states of the perfect supercell, in the DFT code (256 atoms): 37 s on one H200.", "DD-r²SCAN relaxation and search for lower states, in the DFT code, 3 runs (256 atoms): 36 to 44 s each on one H100.", "r²SCAN relaxation and search for lower states of the perfect supercell, in the DFT code (256 atoms): 114 s on 8 vCPUs (AMD EPYC).", "r²SCAN relaxation and search for lower states, in the DFT code, 3 runs (256 atoms): 110 to 338 s each on 8 vCPUs (AMD EPYC 9755)."]}